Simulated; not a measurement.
{"material": "P6/mmm TaB₂(10-11) on R3m GeTe(11-20)", "family": "metals on semiconductors and insulators", "design": {"substrate": "GeTe", "film": "TaB2", "fit": 1}, "method": "One abrupt interface between two stoichiometric slabs in vacuum, at 0 K, with the film strained to the substrate. Indices are on the axes of each space group's standard setting. Each crystal was relaxed beforehand in r²SCAN+rVV10 in VASP. The learned potential PET-MAD ranked its faces and endings, and with D3 chose the arrangement, and but for magnetic metals and some other magnets set the film's thinning and inner displacements and each slab's far face, which DFT holds as they are. r²SCAN+rVV10 in our DFT code (PAW, 480 eV, dipole correction) relaxed up to 6 Å on each side of the interface, and the same atoms of each slab alone, for up to three pairs of endings. The values are those of the pair with the highest work of separation less the cost of its two cuts, which is the potential's less what the bare slabs gain in DFT. Band edges are those of the unstrained bulk crystals in HSE06, plus any spin–orbit shift, lined up by the atoms' potentials in each slab's middle, and followed to the interface along any field there. The spin–orbit shifts of GeTe are HSE06's own, on that build. They're how far the whole zone's edges move, against the mean potential, when the coupling is turned on.", "check_against_measurements": {"summary": "The barriers were compared with published measurements on 249 pairs, whatever face was measured and with a pair's two barriers related by its measured gap, and were 0.45 eV off for electrons and 0.53 for holes (root mean square), with the largest misses on wide gaps. Their differences between two substrates under one metal beat predicting none, though for electrons only narrowly without the gaps of over 5 eV, but those between two metals on one substrate didn't: they were 0.44 eV off against 0.38, though 70% of those measured at 0.2 eV or more had the right sign. The works were compared with those of 62 pairs, mostly from liquid drops on ceramics or glass and then raised by 28% (the median by which the solid metals' calculated surface energies exceed their liquids' measured surface tensions), and were 0.76 J/m² too high on average, most of all on nitrides, SiC and diamond, and their differences were worse than predicting none (1.04 against 0.54 J/m²). The dipole is unchecked. Where two metals' barriers were calculated to differ by 0.65 eV or more, the measured difference was typically a third of that, so a ranking of metals is the calculation's, and may not hold in real contacts. The 25 electron barriers that were calculated at 0.6 eV or less, with 1.5 eV or more for holes, were 0.5 eV too low on average. About a fifth of the library was added after this comparison: most of its magnets, ordered alloys and semimetals, every crystal of over 24 atoms, and those with Pr, Nd or a noble gas. Eleven electron barriers with those metals, seven of them Cr's, were then 0.77 eV off, or 0.43 without Cr on BN, which was 2.2 eV too low. Three more were stopped unfinished.", "properties": {"electron barrier": {"bar": "missed, with an error in a change of substrate of 0.63 eV, against a bar of 0.40 and 1.31 for predicting no change", "least_change_taken_as_resolved": "0.65 eV"}, "hole barrier": {"bar": "missed, with an error in a change of substrate of 0.80 eV, against a bar of 0.40 and 1.71 for predicting no change", "least_change_taken_as_resolved": "0.8 eV"}}, "failed": {"a barrier's change between two metals on one substrate": "an error of 0.44 eV, against a bar of 0.40 and 0.38 for predicting no change", "work of separation": "an error in a change of 1.04 J/m², against a bar of 0.45 and 0.54 for predicting no change"}}, "known_limit": "Against measurements of liquid metals on crystals with a gap, this method's works of separation did worse than predicting no change. They are those of ideal, clean faces, and can be many times the measured ones, above all on diamond, SiC and nitrides. Our DFT code often warns that a k-mesh, which is shifted off Γ, lacks the crystal's symmetry. For 107 bulk crystals with that warning, the HSE06 gaps were within 0.1 eV of VASP's. Its effect on the slabs is untested.", "warnings": ["Nothing tests how far the two crystals would react in time, or whether this interface could be grown. Other faces, endings or oxygen contents can give very different values."], "caution": "Some of these results are doubtful; see the notes after them.", "substrate": {"formula": "GeTe", "space_group": "R3m", "lattice_lengths_A": [4.177, 4.177, 10.751], "face": "(11-20)", "cells_in_the_ending": 1, "outer_planes_before_relaxing": "GeTe, GeTe at 2.1 Å", "on_the_relaxed_bare_face": "each element's outermost atom lies at a depth of 0.0 Å for Te and 0.2 Å for Ge", "hse06_gap_eV": 0.6, "r2scan_rvv10_gap_without_spin_orbit_coupling_eV": 0.55, "spin_orbit_coupling_included": true, "bare_ionisation_energy_eV": 4.68, "bare_electron_affinity_eV": 4.08}, "film": {"formula": "TaB2", "space_group": "P6/mmm", "lattice_lengths_A": [3.082, 3.082, 3.31], "face": "(10-11)", "cells_in_the_ending": 1, "outer_planes_before_relaxing": "B, Ta at 0.3 Å, B at 0.7 Å, B at 2.1 Å", "on_the_relaxed_bare_face": "each element's outermost atom lies at a depth of 0.0 Å for B and 0.4 Å for Ta", "note": "The lattice lengths are the unstrained crystal's, and the bare levels the strained film's.", "bare_work_function_eV": 4.49}, "fit": "4 cells of TaB₂(10-11) on 2 of GeTe(11-20), with [1-210] along [2-201], in 51.9 Å² and 116 atoms; the film is strained by +2.6% and −3.6% in the plane and +0.6% along its normal", "values": {"electron_barrier_eV": 0.64, "hole_barrier_eV": -0.04, "work_of_separation_J_per_m2": 1.21, "shortest_distance_across_A": 2.13, "interface_dipole_eV": -0.23}, "standard_errors": {"electron_barrier_eV": 0.2, "hole_barrier_eV": 0.2, "interface_dipole_eV": 0.2}, "definitions": {"electron_barrier_eV": "The substrate's conduction edge less the Fermi level.", "hole_barrier_eV": "The Fermi level less the substrate's valence edge.", "work_of_separation_J_per_m2": "The energy to part the interface into two relaxed slabs, with the film still strained.", "shortest_distance_across_A": "The shortest distance between an atom of the substrate and one of the film.", "interface_dipole_eV": "How far joining raises the film's levels against the substrate's, from where a common vacuum level puts them.", "standard_errors": "Rough allowances for tied endings, a field in a slab, charge in r²SCAN's bands or a semimetal's gap on the k-mesh. They aren't statistical, and leave out the method's own error."}, "search": ["the learned potential PET-MAD, with D3's dispersion, relaxed 32 placings, and has a work of separation of 1.70 J/m² for this one", "GeTe ends, before relaxing and in one cell of its face, in GeTe, GeTe at 2.1 Å", "TaB₂ ends, before relaxing and in one cell of its face, in B, Ta at 0.3 Å, B at 0.7 Å, B at 2.1 Å"], "other_endings": [], "bonding": "shortest distance across 2.13 Å (B–Ge, the film's atom first); contacts within 1.17 times their covalent radii and 0.7 Å of both atoms' shortest: B–Ge 3.9 per nm² at 2.13–2.14 Å, B–Te 3.9 per nm² at 2.33–2.39 Å, Ta–Te 7.7 per nm² at 2.86–2.97 Å", "structure": {"cell_A": [[0.281, 6.002, 0.0], [-8.639, 0.0, 0.0], [0.0, 0.0, 48.0]], "symbols": "Ge Te Ge Te Ge Te Ge Te Ge Te Ge Te Ge Te Ge Te Ge Te Ge Te Ge Te Ge Te Ge Te Ge Te Ge Te Ge Te Ge Te Ge Te Ge Te Ge Te Ge Te Ge Te B Ta B B Ta B B Ta B B Ta B B Ta B B Ta B B Ta B B Ta B B Ta B B Ta B B Ta B B Ta B B Ta B B Ta B B Ta B B Ta B B Ta B B Ta B B Ta B B Ta B B Ta B B Ta B B Ta B B Ta B", "substrate_atoms": 44, "positions_from_the_learned_potential_A": [[-0.3, 0.07, 7.08], [-0.21, 2.76, 6.81], [-2.24, 2.94, 8.69], [-2.24, 5.78, 8.88], [-0.09, 0.08, 11.15], [-0.18, 2.79, 11.07], [-2.04, 2.99, 13.14], [-2.19, 5.79, 13.14], [0.26, 5.99, 15.23], [-0.17, 2.79, 15.23], [-2.04, 2.99, 17.31], [-2.19, 5.79, 17.31], [0.26, 5.99, 19.4], [-0.17, 2.79, 19.4], [-2.04, 2.99, 21.49], [-2.19, 5.79, 21.49], [0.1, 5.95, 23.77], [-0.18, 2.79, 23.74], [-2.21, 3.16, 25.64], [-2.18, 5.85, 25.63], [-0.23, 0.41, 28.22], [-0.33, 3.36, 28.15], [-4.62, 0.07, 7.08], [-4.53, 2.76, 6.81], [-6.56, 2.94, 8.69], [-6.56, 5.78, 8.88], [-4.41, 0.08, 11.15], [-4.5, 2.79, 11.07], [-6.36, 2.99, 13.14], [-6.51, 5.79, 13.14], [-4.06, 5.99, 15.23], [-4.49, 2.79, 15.23], [-6.36, 2.99, 17.31], [-6.51, 5.79, 17.31], [-4.06, 5.99, 19.4], [-4.49, 2.79, 19.4], [-6.36, 2.99, 21.49], [-6.51, 5.79, 21.49], [-4.2, 5.92, 23.74], [-4.52, 2.75, 23.7], [-6.58, 3.04, 25.57], [-6.5, 5.73, 25.65], [-4.31, 4.97, 28.22], [-4.69, 1.97, 28.18], [-7.24, 3.47, 41.19], [-5.51, 1.99, 40.78], [-7.95, 1.98, 40.8], [-0.44, 1.97, 39.13], [-7.16, 3.47, 38.79], [-0.96, 3.47, 38.45], [-6.5, 1.96, 37.06], [-0.3, 1.96, 36.71], [-6.98, 3.45, 36.37], [-8.12, 3.45, 34.98], [-6.3, 1.95, 34.63], [-0.1, 1.95, 34.28], [-5.49, 3.44, 32.91], [-7.93, 3.44, 32.56], [-6.14, 1.93, 32.2], [-7.24, 1.93, 30.73], [-5.31, 3.42, 30.56], [-7.68, 3.44, 30.13], [-2.85, 4.97, 41.19], [-1.12, 3.49, 40.78], [-3.56, 3.48, 40.8], [-4.69, 3.47, 39.13], [-2.77, 4.97, 38.79], [-5.2, 4.97, 38.45], [-2.11, 3.46, 37.06], [-4.55, 3.46, 36.71], [-2.59, 4.96, 36.37], [-3.73, 4.95, 34.98], [-1.91, 3.45, 34.63], [-4.35, 3.45, 34.28], [-1.1, 4.94, 32.9], [-3.55, 4.94, 32.53], [-1.75, 3.43, 32.2], [-2.84, 3.44, 30.72], [-0.92, 4.92, 30.54], [-3.31, 4.95, 30.1], [-7.38, 0.47, 41.19], [-5.37, 4.99, 40.78], [-7.81, 4.98, 40.8], [-0.3, 4.97, 39.13], [-7.3, 0.47, 38.79], [-1.1, 0.47, 38.45], [-6.36, 4.96, 37.06], [-0.16, 4.96, 36.71], [-7.12, 0.45, 36.37], [-8.26, 0.45, 34.98], [-6.16, 4.95, 34.63], [0.04, 4.95, 34.28], [-5.63, 0.43, 32.9], [-8.08, 0.44, 32.53], [-6.0, 4.93, 32.21], [-7.09, 4.94, 30.7], [-5.45, 0.41, 30.53], [-7.85, 0.44, 30.09], [-2.99, 1.97, 41.19], [-1.26, 0.48, 40.78], [-3.7, 0.48, 40.8], [-4.83, 0.47, 39.13], [-2.91, 1.97, 38.79], [-5.34, 1.97, 38.45], [-2.25, 0.45, 37.06], [-4.69, 0.46, 36.71], [-2.73, 1.95, 36.37], [-3.87, 1.95, 34.98], [-2.06, 0.45, 34.63], [-4.49, 0.45, 34.28], [-1.24, 1.93, 32.9], [-3.68, 1.94, 32.56], [-1.89, 0.44, 32.2], [-2.98, 0.43, 30.72], [-1.06, 1.92, 30.55], [-3.42, 1.95, 30.11]], "relaxed_positions_A": [[-0.3, 0.07, 7.08], [-0.21, 2.76, 6.81], [-2.24, 2.94, 8.69], [-2.24, 5.78, 8.88], [-0.09, 0.08, 11.15], [-0.18, 2.79, 11.07], [-2.04, 2.99, 13.14], [-2.19, 5.79, 13.14], [0.26, 5.99, 15.23], [-0.17, 2.79, 15.23], [-2.04, 2.99, 17.31], [-2.19, 5.79, 17.31], [0.26, 5.99, 19.4], [-0.17, 2.79, 19.4], [-2.04, 2.99, 21.49], [-2.19, 5.79, 21.49], [0.11, 5.96, 23.75], [-0.19, 2.8, 23.72], [-2.2, 3.17, 25.63], [-2.18, 5.84, 25.63], [-0.24, 0.41, 28.19], [-0.35, 3.32, 28.1], [-4.62, 0.07, 7.08], [-4.53, 2.76, 6.81], [-6.56, 2.94, 8.69], [-6.56, 5.78, 8.88], [-4.41, 0.08, 11.15], [-4.5, 2.79, 11.07], [-6.36, 2.99, 13.14], [-6.51, 5.79, 13.14], [-4.06, 5.99, 15.23], [-4.49, 2.79, 15.23], [-6.36, 2.99, 17.31], [-6.51, 5.79, 17.31], [-4.06, 5.99, 19.4], [-4.49, 2.79, 19.4], [-6.36, 2.99, 21.49], [-6.51, 5.79, 21.49], [-4.19, 5.94, 23.71], [-4.51, 2.78, 23.66], [-6.56, 3.06, 25.52], [-6.5, 5.75, 25.65], [-4.36, 4.96, 28.22], [-4.72, 2.03, 28.13], [-7.22, 3.45, 41.19], [-5.49, 1.96, 40.77], [-7.93, 1.96, 40.79], [-0.42, 1.95, 39.13], [-7.14, 3.45, 38.79], [-0.94, 3.45, 38.44], [-6.48, 1.93, 37.06], [-0.28, 1.94, 36.71], [-6.96, 3.43, 36.36], [-8.1, 3.43, 34.97], [-6.29, 1.93, 34.63], [-0.09, 1.93, 34.26], [-5.5, 3.43, 32.89], [-7.92, 3.44, 32.57], [-6.14, 1.93, 32.18], [-7.25, 1.94, 30.72], [-5.34, 3.42, 30.55], [-7.71, 3.45, 30.11], [-2.83, 4.95, 41.19], [-1.1, 3.46, 40.77], [-3.54, 3.46, 40.79], [-4.67, 3.45, 39.13], [-2.75, 4.95, 38.79], [-5.19, 4.95, 38.44], [-2.09, 3.43, 37.06], [-4.53, 3.44, 36.71], [-2.57, 4.93, 36.36], [-3.71, 4.93, 34.97], [-1.9, 3.43, 34.63], [-4.34, 3.44, 34.27], [-1.11, 4.93, 32.88], [-3.54, 4.95, 32.53], [-1.75, 3.44, 32.18], [-2.86, 3.44, 30.71], [-0.93, 4.93, 30.52], [-3.32, 4.95, 30.09], [-7.36, 0.45, 41.19], [-5.35, 4.97, 40.77], [-7.79, 4.96, 40.79], [-0.28, 4.95, 39.13], [-7.28, 0.45, 38.79], [-1.08, 0.45, 38.44], [-6.34, 4.94, 37.06], [-0.14, 4.94, 36.71], [-7.11, 0.43, 36.36], [-8.24, 0.43, 34.97], [-6.16, 4.93, 34.64], [0.04, 4.94, 34.27], [-5.63, 0.43, 32.88], [-8.07, 0.44, 32.52], [-6.01, 4.94, 32.18], [-7.11, 4.94, 30.67], [-5.47, 0.43, 30.52], [-7.86, 0.45, 30.07], [-2.97, 1.95, 41.19], [-1.24, 0.46, 40.77], [-3.69, 0.46, 40.79], [-4.81, 0.45, 39.13], [-2.89, 1.95, 38.79], [-5.33, 1.95, 38.44], [-2.23, 0.43, 37.06], [-4.67, 0.44, 36.71], [-2.72, 1.93, 36.36], [-3.85, 1.93, 34.97], [-2.05, 0.42, 34.65], [-4.48, 0.43, 34.27], [-1.25, 1.93, 32.9], [-3.68, 1.94, 32.57], [-1.9, 0.43, 32.18], [-2.99, 0.45, 30.68], [-1.09, 1.93, 30.54], [-3.45, 1.96, 30.09]], "largest_force_eV_per_A": 0.024}, "notes_on_the_results": {"warnings": ["The Fermi level has reached r²SCAN's own valence band, whose carriers hold it back, so the barriers are less sure. The edges are read just behind the relaxed atoms.", "A negative barrier's size isn't reliable, since the edges were corrected after the charge had settled, and the k-mesh misses the band's extremum. It means that there is little or no barrier, and that the other is about the gap.", "The comparison with measurements had no search of the whole zone, and took every spin–orbit shift from r²SCAN, so it doesn't test how the edges of GeTe are found here."]}, "run_times": ["structure search with the learned potential PET-MAD and D3 (116 atoms): 160 s on 16 vCPUs (Intel Xeon).", "r²SCAN+rVV10 potentials and edges of a bulk crystal in our DFT code (2 atoms): 11 s on 16 vCPUs (AMD EPYC).", "HSE06 band edges of a bulk crystal in our DFT code (2 atoms): 11 s on 16 vCPUs (AMD EPYC).", "r²SCAN+rVV10 relaxation of a slab in our DFT code, 3 runs (44 to 116 atoms): 82 to 492 s each on 16 vCPUs (Intel Xeon).", "r²SCAN+rVV10 single point of a slab in our DFT code, 3 runs (44 to 116 atoms): 56 to 201 s each on 16 vCPUs (Intel Xeon).", "HSE06 band edges of GeTe, at listed points and over the zone, in our DFT code (2 atoms): 11 s on 16 vCPUs (AMD EPYC).", "HSE06 band edges of GeTe over the zone, without and with spin–orbit coupling, each started from r²SCAN, in our DFT code (2 atoms): 110 s on 16 vCPUs (Intel Xeon)."]}